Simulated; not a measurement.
{"material": "Cmcm BaZnOS(001) on Pmn2₁ Cu₂CdSiSe₄(010)", "family": "junctions of semiconductors and insulators", "design": {"substrate": "Cu2CdSiSe4", "film": "BaZnOS", "fit": 1}, "method": "One abrupt interface between two stoichiometric slabs in vacuum, at 0 K, with the film strained to the substrate. Indices are on the axes of each space group's standard setting. Each crystal was relaxed beforehand in r²SCAN+rVV10 in VASP. The learned potential PET-MAD ranked its faces and endings, and with D3 chose the arrangement, and but for magnetic metals and some other magnets set the film's thinning and inner displacements and each slab's far face, which DFT holds as they are. r²SCAN+rVV10 in our DFT code (PAW, 480 eV, dipole correction) relaxed up to 6 Å on each side of the interface, and the same atoms of each slab alone, for up to three pairs of endings. The values are those of the pair with the highest work of separation less the cost of its two cuts, which is the potential's less what the bare slabs gain in DFT. Band edges are those of the unstrained bulk crystals in HSE06, plus any spin–orbit shift from r²SCAN in VASP, lined up by the atoms' potentials in each slab's middle, and followed to the interface along any field there.", "check_against_measurements": {"summary": "The valence offsets were compared with published measurements on 103 pairs, whatever face was measured, and the conduction offsets on 40, many of them derived from measured gaps. They were 0.91 and 0.93 eV off (root mean square). Half of the valence offsets were within 0.38 eV, but 19 missed by over 1 eV, and the worst by 3.9 eV. Sorted afterwards, those with a face that is said to be made neutral by a partly filled plane, or with a warning of a field, did no better than predicting no change, and those with a gap of over 6 eV were about 1.2 eV off. The work and the dipole are unchecked. About a fifth of the library was added after this comparison: most of its magnets, ordered alloys and semimetals, every crystal of over 24 atoms, and those with Pr, Nd or a noble gas.", "properties": {"valence offset": {"bar": "missed, with a mean error in a change of 0.92 eV, against a bar of 0.35 and 1.76 for predicting no change", "least_change_taken_as_resolved": "0.95 eV"}, "conduction offset": {"bar": "missed, with a mean error in a change of 0.70 eV, against a bar of 0.35 and 1.42 for predicting no change", "least_change_taken_as_resolved": "0.95 eV"}}}, "known_limit": "Our DFT code often warns that a k-mesh, which is shifted off Γ, lacks the crystal's symmetry. For 107 bulk crystals with that warning, the HSE06 gaps were within 0.1 eV of VASP's. Its effect on the slabs is untested.", "warnings": ["Nothing tests how far the two crystals would react in time, or whether this interface could be grown. Other faces, endings or oxygen contents can give very different values."], "caution": "Some of these results are doubtful; see the notes after them.", "substrate": {"formula": "Cu2CdSiSe4", "space_group": "Pmn2_1", "lattice_lengths_A": [7.989, 6.775, 6.556], "face": "(010)", "cells_in_the_ending": 1, "outer_planes_before_relaxing": "Cu₂Se₂, SiSe at 1.0 Å, CdSe at 1.3 Å", "on_the_relaxed_bare_face": "each element's outermost atom lies at a depth of 0.0 Å for Se, 0.8 Å for Cu, 1.2 Å for Si and 1.3 Å for Cd", "hse06_gap_eV": 1.57, "r2scan_rvv10_gap_without_spin_orbit_coupling_eV": 0.8, "spin_orbit_coupling_included": true, "bare_ionisation_energy_eV": 5.58, "bare_electron_affinity_eV": 4.01}, "film": {"formula": "BaZnOS", "space_group": "Cmcm", "lattice_lengths_A": [3.932, 12.838, 6.094], "face": "(001)", "cells_in_the_ending": 2, "outer_planes_before_relaxing": "BaZnS, O₂ at 1.5 Å", "on_the_relaxed_bare_face": "each element's outermost atom lies at a depth of 0.0 Å for S, 0.5 Å for Ba, 0.6 Å for Zn and 1.6 Å for O", "note": "The lattice lengths are the unstrained crystal's, and the bare levels the strained film's.", "hse06_gap_eV": 3.38, "r2scan_rvv10_gap_without_spin_orbit_coupling_eV": 2.62, "spin_orbit_coupling_included": true, "bare_ionisation_energy_eV": 4.82, "bare_electron_affinity_eV": 1.44}, "fit": "4 cells of BaZnOS(001) on 2 of Cu₂CdSiSe₄(010), with [100] along [100], in 104.8 Å² and 224 atoms; the film is strained by +2.1% and +1.6% in the plane and −0.5% along its normal", "values": {"valence_offset_eV": 0.09, "conduction_offset_eV": 1.9, "work_of_separation_J_per_m2": 0.47, "shortest_distance_across_A": 2.27, "interface_dipole_eV": -0.67, "alignment": "between types I and II, as the two valence edges are nearly level"}, "standard_errors": {}, "definitions": {"valence_offset_eV": "The film's valence edge less the substrate's.", "conduction_offset_eV": "The film's conduction edge less the substrate's.", "work_of_separation_J_per_m2": "The energy to part the interface into two relaxed slabs, with the film still strained.", "shortest_distance_across_A": "The shortest distance between an atom of the substrate and one of the film.", "interface_dipole_eV": "How far joining raises the film's levels against the substrate's, from where a common vacuum level puts them."}, "search": ["the learned potential PET-MAD, with D3's dispersion, relaxed 32 placings, and has a work of separation of 0.53 J/m² for this one", "Cu₂CdSiSe₄ ends, before relaxing and in one cell of its face, in Cu₂Se₂, SiSe at 1.0 Å, CdSe at 1.3 Å", "BaZnOS(001) is made neutral by a partly filled outer plane, and ends, before relaxing and in 2 cells of its face, in BaZnS, O₂ at 1.5 Å"], "other_endings": [], "bonding": "shortest distance across 2.27 Å (S–Cu, the film's atom first); contacts within 1.17 times their covalent radii and 0.7 Å of both atoms' shortest: S–Cu 1.9 per nm² at 2.27 Å, Ba–Se 3.8 per nm² at 3.38–3.53 Å", "structure": {"cell_A": [[0.0, 7.989, 0.0], [-13.113, 0.0, 0.0], [0.0, 0.0, 60.48]], "symbols": "Se Se Cu Cu Se Si Cd Se Se Cd Si Se Cu Cu Se Se Se Se Cu Cu Se Si Cd Se Se Cd Si Se Cu Cu Se Se Se Se Cu Cu Se Si Cd Se Se Cd Si Se Cu Cu Se Se Se Se Cu Cu Se Si Cd Se Se Cd Si Se Cu Cu Se Se Se Se Cu Cu Se Si Cd Se Se Cd Si Se Cu Cu Se Se Se Se Cu Cu Se Si Cd Se Se Cd Si Se Cu Cu Se Se Se Se Cu Cu Se Si Cd Se Se Cd Si Se Cu Cu Se Se Se Se Cu Cu Se Si Cd Se Se Cd Si Se Cu Cu Se Se Ba Zn S O O Ba Zn S Ba Zn S O O Ba Zn S Ba Zn S O O Ba Zn S Ba Zn S O O Ba Zn S Ba Zn S O O Ba Zn S Ba Zn S O O Ba Zn S Ba Zn S O O Ba Zn S Ba Zn S O O Ba Zn S Ba Zn S O O Ba Zn S Ba Zn S O O Ba Zn S Ba Zn S O O Ba Zn S Ba Zn S O O Ba Zn S", "substrate_atoms": 128, "positions_from_the_learned_potential_A": [[-0.84, 2.19, 7.36], [-0.84, 5.81, 7.36], [-3.0, 2.04, 8.19], [-3.0, 5.95, 8.2], [-4.31, 3.99, 8.19], [-0.06, 4.0, 8.51], [-0.14, 0.01, 8.7], [-4.0, 7.99, 8.8], [-0.65, 4.0, 10.75], [-3.31, 3.99, 10.69], [-3.32, 0.0, 10.98], [-1.04, 0.0, 11.18], [-6.56, 2.01, 11.93], [-6.56, 5.98, 11.93], [-4.17, 1.82, 12.06], [-4.17, 6.17, 12.06], [-0.89, 2.17, 14.18], [-0.89, 5.81, 14.18], [-3.28, 1.99, 14.31], [-3.28, 6.0, 14.31], [-4.32, 3.99, 15.11], [-0.05, 3.99, 15.31], [-0.02, 0.0, 15.48], [-3.93, 0.0, 15.5], [-0.65, 3.99, 17.52], [-3.3, 3.99, 17.54], [-3.33, 0.0, 17.71], [-1.04, 0.0, 17.91], [-6.56, 2.01, 18.71], [-6.56, 5.98, 18.71], [-4.17, 1.82, 18.83], [-4.17, 6.17, 18.83], [-0.89, 2.17, 20.96], [-0.89, 5.81, 20.96], [-3.28, 1.99, 21.09], [-3.28, 6.0, 21.09], [-4.32, 3.99, 21.88], [-0.05, 3.99, 22.08], [-0.02, 0.0, 22.25], [-3.93, 0.0, 22.27], [-0.65, 3.99, 24.3], [-3.3, 3.99, 24.32], [-3.33, 0.0, 24.49], [-1.04, 0.0, 24.69], [-6.56, 2.01, 25.48], [-6.56, 5.98, 25.48], [-4.17, 1.82, 25.61], [-4.17, 6.17, 25.61], [-0.89, 2.17, 27.73], [-0.89, 5.81, 27.73], [-3.28, 1.95, 27.87], [-3.28, 6.03, 27.87], [-4.29, 3.99, 28.65], [-0.09, 3.99, 28.87], [-0.03, 0.0, 28.98], [-3.97, 7.98, 29.07], [-0.67, 3.99, 31.09], [-3.35, 3.99, 31.13], [-3.33, 7.99, 31.29], [-1.04, 7.98, 31.38], [-6.28, 1.92, 31.61], [-6.27, 6.05, 31.62], [-4.12, 1.8, 32.47], [-4.11, 6.18, 32.48], [-7.4, 2.19, 7.36], [-7.39, 5.81, 7.36], [-9.56, 2.04, 8.19], [-9.56, 5.95, 8.2], [-10.87, 3.99, 8.19], [-6.61, 4.0, 8.51], [-6.7, 0.01, 8.7], [-10.55, 7.99, 8.8], [-7.2, 4.0, 10.75], [-9.87, 3.99, 10.69], [-9.88, 0.0, 10.98], [-7.6, 0.0, 11.18], [-13.11, 2.01, 11.93], [-13.11, 5.98, 11.93], [-10.73, 1.82, 12.06], [-10.73, 6.17, 12.06], [-7.45, 2.17, 14.18], [-7.45, 5.81, 14.18], [-9.83, 1.99, 14.31], [-9.83, 6.0, 14.31], [-10.87, 3.99, 15.11], [-6.61, 3.99, 15.31], [-6.58, 0.0, 15.48], [-10.49, 0.0, 15.5], [-7.21, 3.99, 17.52], [-9.86, 3.99, 17.54], [-9.89, 0.0, 17.71], [-7.59, 0.0, 17.91], [-13.11, 2.01, 18.71], [-13.11, 5.98, 18.71], [-10.73, 1.82, 18.83], [-10.73, 6.17, 18.83], [-7.45, 2.17, 20.96], [-7.45, 5.81, 20.96], [-9.83, 1.99, 21.09], [-9.83, 6.0, 21.09], [-10.87, 3.99, 21.88], [-6.61, 3.99, 22.08], [-6.58, 0.0, 22.25], [-10.49, 0.0, 22.27], [-7.21, 3.99, 24.3], [-9.86, 3.99, 24.32], [-9.89, 0.0, 24.49], [-7.59, 0.0, 24.69], [-13.11, 2.01, 25.48], [-13.11, 5.98, 25.48], [-10.73, 1.82, 25.61], [-10.73, 6.17, 25.61], [-7.45, 2.17, 27.73], [-7.45, 5.81, 27.73], [-9.82, 1.98, 27.85], [-9.82, 6.01, 27.85], [-10.93, 3.99, 28.51], [-6.57, 3.99, 28.8], [-6.61, 0.0, 29.12], [-10.48, 7.99, 28.99], [-7.23, 3.99, 31.02], [-9.86, 3.99, 30.85], [-9.88, 0.0, 31.19], [-7.62, 7.98, 31.67], [-0.1, 2.0, 32.35], [-0.1, 5.98, 32.36], [-10.75, 1.86, 32.23], [-10.75, 6.13, 32.22], [-4.79, 1.99, 52.59], [-8.44, 5.99, 52.6], [-7.36, 3.99, 53.12], [-9.57, 2.0, 51.13], [-3.59, 3.99, 51.5], [-8.6, 3.99, 49.8], [-4.66, 3.99, 49.85], [-5.92, 1.99, 49.79], [-1.9, 5.99, 49.85], [-11.18, 2.0, 50.01], [-12.46, 3.99, 49.98], [-10.08, 1.99, 48.27], [-3.35, 3.99, 48.41], [-4.84, 2.0, 46.83], [-8.73, 5.99, 46.83], [-7.5, 3.99, 46.83], [-11.4, 4.0, 46.83], [-2.17, 3.99, 46.83], [-0.94, 5.99, 46.83], [-10.0, 2.0, 45.32], [-3.44, 3.99, 45.32], [-8.59, 4.0, 43.8], [-4.71, 4.01, 43.8], [-5.94, 2.01, 43.8], [-2.04, 6.0, 43.8], [-11.27, 2.01, 43.8], [-12.5, 4.01, 43.8], [-10.0, 2.0, 42.28], [-3.44, 4.0, 42.28], [-4.84, 2.0, 40.77], [-8.73, 5.99, 40.77], [-7.5, 3.99, 40.77], [-11.4, 4.0, 40.77], [-2.17, 3.99, 40.77], [-0.94, 5.99, 40.77], [-9.96, 2.0, 39.25], [-3.52, 3.99, 39.33], [-8.49, 3.98, 37.73], [-4.63, 3.99, 37.59], [-5.89, 1.99, 37.62], [-2.03, 5.99, 37.8], [-11.23, 2.0, 37.76], [-12.49, 3.99, 37.77], [-10.04, 2.01, 36.22], [-3.02, 3.99, 36.47], [-11.17, 3.99, 34.96], [-1.93, 3.99, 34.98], [-0.81, 5.97, 34.51], [-4.79, 5.99, 52.59], [-8.44, 1.99, 52.6], [-7.36, 7.99, 53.12], [-9.57, 5.99, 51.13], [-3.59, 7.98, 51.5], [-8.6, 7.99, 49.8], [-4.66, 7.99, 49.85], [-5.92, 5.99, 49.79], [-1.9, 2.0, 49.85], [-11.18, 5.99, 50.01], [-12.46, 7.99, 49.98], [-10.08, 5.99, 48.27], [-3.35, 7.98, 48.41], [-4.84, 5.99, 46.83], [-8.73, 1.99, 46.83], [-7.5, 7.99, 46.83], [-11.4, 0.0, 46.83], [-2.17, 7.98, 46.83], [-0.94, 2.0, 46.83], [-10.0, 5.99, 45.32], [-3.44, 7.99, 45.32], [-8.59, 0.01, 43.8], [-4.71, 0.01, 43.8], [-5.94, 6.0, 43.8], [-2.04, 2.0, 43.8], [-11.27, 6.0, 43.8], [-12.5, 0.01, 43.8], [-10.0, 5.99, 42.28], [-3.44, 0.0, 42.28], [-4.84, 5.99, 40.77], [-8.73, 1.99, 40.77], [-7.5, 7.99, 40.77], [-11.4, 0.0, 40.77], [-2.17, 7.98, 40.77], [-0.94, 2.0, 40.77], [-9.96, 5.99, 39.26], [-3.52, 7.99, 39.32], [-8.48, 7.98, 37.73], [-4.63, 7.99, 37.58], [-5.9, 5.99, 37.62], [-2.04, 1.99, 37.8], [-11.23, 5.99, 37.76], [-12.49, 7.99, 37.79], [-10.04, 5.97, 36.21], [-3.0, 7.98, 36.47], [-11.19, 7.99, 34.99], [-1.97, 7.99, 34.93], [-0.81, 2.01, 34.51]], "relaxed_positions_A": [[-0.84, 2.19, 7.36], [-0.84, 5.81, 7.36], [-3.0, 2.04, 8.19], [-3.0, 5.95, 8.2], [-4.31, 3.99, 8.19], [-0.06, 4.0, 8.51], [-0.14, 0.01, 8.7], [-4.0, 7.99, 8.8], [-0.65, 4.0, 10.75], [-3.31, 3.99, 10.69], [-3.32, 0.0, 10.98], [-1.04, 0.0, 11.18], [-6.56, 2.01, 11.93], [-6.56, 5.98, 11.93], [-4.17, 1.82, 12.06], [-4.17, 6.17, 12.06], [-0.89, 2.17, 14.18], [-0.89, 5.81, 14.18], [-3.28, 1.99, 14.31], [-3.28, 6.0, 14.31], [-4.32, 3.99, 15.11], [-0.05, 3.99, 15.31], [-0.02, 0.0, 15.48], [-3.93, 0.0, 15.5], [-0.65, 3.99, 17.52], [-3.3, 3.99, 17.54], [-3.33, 0.0, 17.71], [-1.04, 0.0, 17.91], [-6.56, 2.01, 18.71], [-6.56, 5.98, 18.71], [-4.17, 1.82, 18.83], [-4.17, 6.17, 18.83], [-0.89, 2.17, 20.96], [-0.89, 5.81, 20.96], [-3.28, 1.99, 21.09], [-3.28, 6.0, 21.09], [-4.32, 3.99, 21.88], [-0.05, 3.99, 22.08], [-0.02, 0.0, 22.25], [-3.93, 0.0, 22.27], [-0.65, 3.99, 24.3], [-3.3, 3.99, 24.32], [-3.33, 0.0, 24.49], [-1.04, 0.0, 24.69], [-6.56, 2.01, 25.48], [-6.56, 5.98, 25.48], [-4.17, 1.82, 25.61], [-4.17, 6.17, 25.61], [-0.89, 2.17, 27.73], [-0.89, 5.81, 27.73], [-3.28, 1.97, 27.87], [-3.28, 6.02, 27.87], [-4.29, 3.99, 28.67], [-0.08, 3.99, 28.88], [-0.02, 0.0, 28.98], [-3.96, 7.99, 29.05], [-0.66, 3.99, 31.1], [-3.33, 3.99, 31.16], [-3.34, 7.99, 31.28], [-1.05, 7.99, 31.37], [-6.3, 1.93, 31.64], [-6.3, 6.05, 31.64], [-4.13, 1.8, 32.46], [-4.13, 6.19, 32.46], [-7.4, 2.19, 7.36], [-7.39, 5.81, 7.36], [-9.56, 2.04, 8.19], [-9.56, 5.95, 8.2], [-10.87, 3.99, 8.19], [-6.61, 4.0, 8.51], [-6.7, 0.01, 8.7], [-10.55, 7.99, 8.8], [-7.2, 4.0, 10.75], [-9.87, 3.99, 10.69], [-9.88, 0.0, 10.98], [-7.6, 0.0, 11.18], [-13.11, 2.01, 11.93], [-13.11, 5.98, 11.93], [-10.73, 1.82, 12.06], [-10.73, 6.17, 12.06], [-7.45, 2.17, 14.18], [-7.45, 5.81, 14.18], [-9.83, 1.99, 14.31], [-9.83, 6.0, 14.31], [-10.87, 3.99, 15.11], [-6.61, 3.99, 15.31], [-6.58, 0.0, 15.48], [-10.49, 0.0, 15.5], [-7.21, 3.99, 17.52], [-9.86, 3.99, 17.54], [-9.89, 0.0, 17.71], [-7.59, 0.0, 17.91], [-13.11, 2.01, 18.71], [-13.11, 5.98, 18.71], [-10.73, 1.82, 18.83], [-10.73, 6.17, 18.83], [-7.45, 2.17, 20.96], [-7.45, 5.81, 20.96], [-9.83, 1.99, 21.09], [-9.83, 6.0, 21.09], [-10.87, 3.99, 21.88], [-6.61, 3.99, 22.08], [-6.58, 0.0, 22.25], [-10.49, 0.0, 22.27], [-7.21, 3.99, 24.3], [-9.86, 3.99, 24.32], [-9.89, 0.0, 24.49], [-7.59, 0.0, 24.69], [-13.11, 2.01, 25.48], [-13.11, 5.98, 25.48], [-10.73, 1.82, 25.61], [-10.73, 6.17, 25.61], [-7.45, 2.17, 27.73], [-7.45, 5.81, 27.73], [-9.82, 1.99, 27.85], [-9.82, 6.0, 27.85], [-10.91, 3.99, 28.54], [-6.58, 3.99, 28.82], [-6.6, 0.0, 29.1], [-10.47, 7.99, 28.99], [-7.25, 3.99, 31.03], [-9.9, 3.99, 30.92], [-9.9, -0.0, 31.2], [-7.61, 7.99, 31.62], [-0.1, 1.99, 32.36], [-0.1, 6.0, 32.36], [-10.75, 1.84, 32.25], [-10.76, 6.15, 32.25], [-4.8, 1.99, 52.63], [-8.45, 5.99, 52.64], [-7.37, 3.99, 53.17], [-9.58, 1.99, 51.17], [-3.6, 3.99, 51.54], [-8.61, 3.99, 49.84], [-4.67, 3.99, 49.9], [-5.93, 1.99, 49.84], [-1.91, 5.99, 49.9], [-11.19, 2.0, 50.05], [-12.47, 3.99, 50.03], [-10.09, 1.99, 48.32], [-3.35, 3.99, 48.45], [-4.85, 2.0, 46.88], [-8.73, 5.99, 46.88], [-7.5, 3.99, 46.88], [-11.41, 3.99, 46.88], [-2.18, 3.99, 46.88], [-0.95, 5.99, 46.88], [-10.01, 2.0, 45.36], [-3.45, 3.99, 45.36], [-8.6, 4.0, 43.84], [-4.72, 4.01, 43.84], [-5.95, 2.01, 43.84], [-2.04, 6.0, 43.84], [-11.28, 2.01, 43.84], [-12.5, 4.01, 43.84], [-10.0, 2.0, 42.33], [-3.45, 4.0, 42.33], [-4.85, 2.0, 40.81], [-8.73, 5.99, 40.81], [-7.5, 3.99, 40.81], [-11.41, 3.99, 40.81], [-2.18, 3.99, 40.81], [-0.95, 5.99, 40.81], [-9.94, 2.0, 39.27], [-3.53, 3.99, 39.36], [-8.48, 3.99, 37.8], [-4.63, 3.99, 37.64], [-5.88, 1.99, 37.62], [-2.04, 5.99, 37.87], [-11.23, 2.0, 37.8], [-12.5, 3.99, 37.8], [-10.04, 2.01, 36.25], [-3.0, 3.99, 36.52], [-11.15, 3.99, 35.02], [-1.88, 3.99, 35.07], [-0.8, 5.97, 34.52], [-4.8, 5.99, 52.63], [-8.45, 1.99, 52.64], [-7.37, 7.99, 53.17], [-9.58, 5.99, 51.17], [-3.6, 7.98, 51.54], [-8.61, 7.99, 49.84], [-4.67, 7.99, 49.9], [-5.93, 5.99, 49.84], [-1.91, 2.0, 49.9], [-11.19, 5.99, 50.05], [-12.47, 7.99, 50.03], [-10.09, 5.99, 48.32], [-3.35, 7.98, 48.45], [-4.85, 5.99, 46.88], [-8.73, 1.99, 46.88], [-7.5, 7.99, 46.88], [-11.41, 0.0, 46.88], [-2.18, 7.98, 46.88], [-0.95, 2.0, 46.88], [-10.01, 5.99, 45.36], [-3.45, 7.99, 45.36], [-8.6, 0.0, 43.84], [-4.72, 0.01, 43.84], [-5.95, 6.0, 43.84], [-2.04, 2.0, 43.84], [-11.28, 6.0, 43.84], [-12.5, 0.01, 43.84], [-10.0, 5.99, 42.33], [-3.45, 0.0, 42.33], [-4.85, 5.99, 40.81], [-8.73, 1.99, 40.81], [-7.5, 7.99, 40.81], [-11.41, 0.0, 40.81], [-2.18, 7.98, 40.81], [-0.95, 2.0, 40.81], [-9.94, 5.99, 39.27], [-3.52, 7.99, 39.36], [-8.47, 7.99, 37.8], [-4.63, 7.99, 37.62], [-5.88, 5.99, 37.62], [-2.04, 1.99, 37.87], [-11.23, 5.98, 37.8], [-12.5, 7.99, 37.83], [-10.05, 5.97, 36.25], [-2.99, 7.99, 36.51], [-11.17, 7.99, 35.06], [-1.91, 7.99, 35.03], [-0.8, 2.01, 34.52]], "largest_force_eV_per_A": 0.043}, "notes_on_the_results": {"warnings": ["BaZnOS's bare levels, and so the dipole, are those of its partly filled plane, and may be far from a real surface's. So may the line-up, where the crystals hardly bond."]}, "run_times": ["structure search with the learned potential PET-MAD and D3 (224 atoms): 342 s on 16 vCPUs (AMD EPYC).", "r²SCAN+rVV10 potentials and edges of a bulk crystal in our DFT code, 2 runs (8 to 16 atoms): 7 to 9 s each on 16 vCPUs (AMD EPYC, Intel Xeon).", "HSE06 band edges of a bulk crystal in our DFT code, 2 runs (8 to 16 atoms): 10 to 16 s each on 16 vCPUs (AMD EPYC).", "r²SCAN+rVV10 relaxation of a slab in our DFT code, 3 runs (96 to 224 atoms): 88 to 1,482 s each on 16 vCPUs (Intel Xeon).", "r²SCAN+rVV10 single point of a slab in our DFT code (224 atoms): 595 s on 60 vCPUs (Intel Xeon).", "r²SCAN+rVV10 single point of a slab in our DFT code, 2 runs (96 to 128 atoms): 63 to 419 s each on 16 vCPUs (Intel Xeon)."]}